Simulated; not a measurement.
{"series": "Thermal ALD from Ru(tmm)(CO)3 and Al(CH3)3 and then H2", "what_changes": "the film or its face", "about": "These values are gathered from the members' own records, and the series may have further members that aren't given here. A pair of members is compared in the methods that have both. The methods disagree on it if two put it in opposite orders, each by more than any stated margin, and it's otherwise too close to tell if one is within that margin. Signs are counted likewise. A percentage is null where the mean size is within the margin. Agreement between methods doesn't show that they're right.", "quantities": [{"quantity": "the lowest temperature at which one dose of the precursor by itself leaves a C atom a nm² in broken ligands, in K", "methods_and_checks": ["Our own mean-field simulations of thermal ALD on one face of the film, every 25 °C from 50 to 650 °C, with rate constants from plane-wave DFT: rev-vdW-DF2's structures and vibrations, and each functional's single points. Doses are 10 Pa of the precursor for 2 s and 100 Pa of each co-reactant for 10 s. optB88-vdW is close kin to rev-vdW-DF2, and RPBE has no dispersion, which can give a molecule a false barrier to landing. The model has only the film's own surface and buries free carbon only where a quantity says so, so it can miss the decomposition that ends a real window. It assumes that by-products never return, so that an uphill cycle can run, that a dose of Si or B limits itself, and that just one layer of a compound film can react in a cycle, and mixes freely. It also assumes that H and a co-reactant's own species don't crowd the precursor's, though in DFT's layers they do. Many windows rest on that, so a note gives rev-vdW-DF2's value with shared crowding where it differs. Each cycle has its own list of steps, whose choice can change a carbon-bearing precursor's growth hundreds of times, and decide whether there is any. A full layer can jam, since a step's products need their whole size in it, which can give a false lack of growth. Growth can be very sensitive to those sizes: making one residue 7% smaller cut one cycle's a hundredfold, and giving fragments that differ only in H their own sizes, in place of one, moved some onsets by over 200 K, in several functionals alike. Growth counts as the film's where it's near its composition, the precursor doesn't go on depositing with its residues, and no one foreign solid stays favoured, with over one atom a nm² of its foreign elements on the face, through all the doses (in unlimited growth, the precursor's) of the last cycle, or of most of the last ones where they swing. One usually is after some dose, so a real film may be impure. Growth doesn't count as self-limited where a longer dose of the precursor, or of a co-reactant with Al or Zn, was found to raise the deposit steeply, to several layers. All four functionals put every checked deposition from a halide, a carbonyl or RuO4 too far uphill, by about half of its enthalpy's mean size, so a lack of growth, or etching, may be false even where they agree. This model missed our pass mark against published processes (70% of each outcome right, and temperatures within 50 K, better than guessing their median and 75% in order). So did an earlier version, whose cases guided its changes. It ran at its own doses, on flat faces, and is fitted to no case, but wasn't built blind to any. Growth counted, self-limited or not, at any temperature that the paper tried, unless one foreign solid stayed favoured. The figures are rev-vdW-DF2's. Its new cases are too few for a pass. Of 6 processes that grew the metal, it grew it in 3, but all of those are just old cases with one more dose. In 6 that grew an oxide or a nitride, it grew no metal, but nothing else either. For 7 precursors, its temperatures of decomposition were a mean 219 K from the published ones (42% of the absolute temperature; +162 K with its sign), or 120 K (23%; +40 K) if their carbon can become graphite, against 85 K for guessing their median. Many of the published ones are only upper bounds, and one is disputed. On the old cases, which are no test of the changes, it grew the metal in 19 of the 24 that did (RPBE in 4, and rev-vdW-DF2 in 2 if every adsorbate crowds every other), and wrongly in 3 of the 11 that didn't. It was off by 78 K (16%; +58 K) in 18 lowest reported temperatures of growth, against 47 K for guessing, and by 267 K (50%; +255 K) in 8 of decomposition, or 126 K (24%; +37 K) with graphite, against 86 K. Temperatures outside 50 to 650 °C count as those ends, and without graphite 9 of the 15 precursors didn't decompose below 650 °C. Most of the processes that grew the metal burn the ligands of Ru, Rh or Ir, and none confirms the model's growth from a chloride, or of a silicide or an aluminide. The model also missed our pass mark on published processes for Co, Cu, Ni, Pt, W and four nitrides, with no silicide or aluminide among them. They were listed beforehand, but the model was then changed after runs on closely related cycles, and a few weren't calculated. In rev-vdW-DF2 it grew the metal in 13 of 15 that did (7 if every adsorbate crowds every other, and 4 in RPBE), though two of those were only a Cu precursor's own decomposition. The count stayed at 13 until more of nitrogen's steps were added, which made it 14, but that came after these results had been seen, so the gain is no test. It grew the metal in just 2 of 12 more that had been set aside as poorer tests. It grew a conducting nitride in 2 of 10 that did, and only from 450 °C. Of 28 that gave an oxide, another nitride or nothing, it wrongly grew the conductor in 11 (4 with that crowding), and nothing in 14. With O₂ or O₃ as the only co-reactant, all 12 processes of Co, Cu, Ni and W really gave oxides, but it gave the metal in 7. It was off by a mean 122 K (23% of the absolute temperature; +89 K with its sign) in 11 lowest reported temperatures of growth, most of all on the nitrides, against 79 K for guessing their median. In 11 temperatures of decomposition, many only bounds and none on Cu or Ni, it was off by 264 K (51%; +264 K), or 135 K (26%; +84 K) with graphite, against 66 K. Those figures count as 650 °C the 2 that didn't grow below that, and the 7 that didn't decompose (1 with graphite)."], "members": [{"member": "RuAl(100)", "note": "None up to 923 K in RPBE. With shared crowding, 673 K. Any metal from the precursor by itself grows at this compound face's rates, though it would soon cover the face, so such growth may be false. The precursor's carbon has no sink in the model's main runs, so any that stays shuts the face, and limits the growth by assumption. A lack of deposition by the precursor alone, or a window's upper end, is therefore no sign that it's stable. In the other limit, if its carbon can also become graphite with no barrier, which may be too easy, the precursor alone first goes on depositing at 400 °C in rev-vdW-DF2. Only bare C atoms and chains become graphite, so any other fragments can jam the face, and delay that by over 100 K.", "rev-vdW-DF2": 648.0, "r²SCAN+rVV10": 698.0, "optB88-vdW": 648.0}, {"member": "RuAl(110)", "note": "Perhaps lower in rev-vdW-DF2, r²SCAN+rVV10, optB88-vdW and RPBE. The precursor's carbon has no sink in the model's main runs, so any that stays shuts the face, and limits the growth by assumption. A lack of deposition by the precursor alone, or a window's upper end, is therefore no sign that it's stable. In the other limit, if its carbon can also become graphite with no barrier, which may be too easy, the precursor alone first goes on depositing at 150 °C in rev-vdW-DF2. Only bare C atoms and chains become graphite, so any other fragments can jam the face, and delay that by over 100 K.", "rev-vdW-DF2": 323.0, "r²SCAN+rVV10": 323.0, "optB88-vdW": 323.0, "RPBE": 323.0}], "agreement": {"margin": 25.0, "all methods but RPBE": {"on_each_member's_sign": {"agree": 2, "disagree": 0}, "on_each_pair's_order": {"agree": 1, "disagree": 0}}, "all methods": {"on_each_member's_sign": {"agree": 2, "disagree": 0}, "on_each_pair's_order": {"agree": 1, "disagree": 0}}, "r²SCAN+rVV10 against rev-vdW-DF2": {"on_each_member's_sign": {"agree": 2, "disagree": 0}, "on_each_pair's_order": {"agree": 1, "disagree": 0}, "mean_difference": 25.0, "mean_absolute_difference_as_percent_of_the_mean_size": 5.1, "mean_absolute_difference_in_changes_between_members_as_percent_of_their_mean_size": 15.4}, "optB88-vdW against rev-vdW-DF2": {"on_each_member's_sign": {"agree": 2, "disagree": 0}, "on_each_pair's_order": {"agree": 1, "disagree": 0}, "mean_difference": 0.0, "mean_absolute_difference_as_percent_of_the_mean_size": 0.0, "mean_absolute_difference_in_changes_between_members_as_percent_of_their_mean_size": 0.0}}}, {"quantity": "the lowest temperature at which the precursor by itself goes on depositing if its carbon can also become graphite with no barrier, in K", "methods_and_checks": ["Our own mean-field simulations of thermal ALD on one face of the film, every 25 °C from 50 to 650 °C, with rate constants from plane-wave DFT: rev-vdW-DF2's structures and vibrations, and each functional's single points. Doses are 10 Pa of the precursor for 2 s and 100 Pa of each co-reactant for 10 s. optB88-vdW is close kin to rev-vdW-DF2, and RPBE has no dispersion, which can give a molecule a false barrier to landing. The model has only the film's own surface and buries free carbon only where a quantity says so, so it can miss the decomposition that ends a real window. It assumes that by-products never return, so that an uphill cycle can run, that a dose of Si or B limits itself, and that just one layer of a compound film can react in a cycle, and mixes freely. It also assumes that H and a co-reactant's own species don't crowd the precursor's, though in DFT's layers they do. Many windows rest on that, so a note gives rev-vdW-DF2's value with shared crowding where it differs. Each cycle has its own list of steps, whose choice can change a carbon-bearing precursor's growth hundreds of times, and decide whether there is any. A full layer can jam, since a step's products need their whole size in it, which can give a false lack of growth. Growth can be very sensitive to those sizes: making one residue 7% smaller cut one cycle's a hundredfold, and giving fragments that differ only in H their own sizes, in place of one, moved some onsets by over 200 K, in several functionals alike. Growth counts as the film's where it's near its composition, the precursor doesn't go on depositing with its residues, and no one foreign solid stays favoured, with over one atom a nm² of its foreign elements on the face, through all the doses (in unlimited growth, the precursor's) of the last cycle, or of most of the last ones where they swing. One usually is after some dose, so a real film may be impure. Growth doesn't count as self-limited where a longer dose of the precursor, or of a co-reactant with Al or Zn, was found to raise the deposit steeply, to several layers. All four functionals put every checked deposition from a halide, a carbonyl or RuO4 too far uphill, by about half of its enthalpy's mean size, so a lack of growth, or etching, may be false even where they agree. This model missed our pass mark against published processes (70% of each outcome right, and temperatures within 50 K, better than guessing their median and 75% in order). So did an earlier version, whose cases guided its changes. It ran at its own doses, on flat faces, and is fitted to no case, but wasn't built blind to any. Growth counted, self-limited or not, at any temperature that the paper tried, unless one foreign solid stayed favoured. The figures are rev-vdW-DF2's. Its new cases are too few for a pass. Of 6 processes that grew the metal, it grew it in 3, but all of those are just old cases with one more dose. In 6 that grew an oxide or a nitride, it grew no metal, but nothing else either. For 7 precursors, its temperatures of decomposition were a mean 219 K from the published ones (42% of the absolute temperature; +162 K with its sign), or 120 K (23%; +40 K) if their carbon can become graphite, against 85 K for guessing their median. Many of the published ones are only upper bounds, and one is disputed. On the old cases, which are no test of the changes, it grew the metal in 19 of the 24 that did (RPBE in 4, and rev-vdW-DF2 in 2 if every adsorbate crowds every other), and wrongly in 3 of the 11 that didn't. It was off by 78 K (16%; +58 K) in 18 lowest reported temperatures of growth, against 47 K for guessing, and by 267 K (50%; +255 K) in 8 of decomposition, or 126 K (24%; +37 K) with graphite, against 86 K. Temperatures outside 50 to 650 °C count as those ends, and without graphite 9 of the 15 precursors didn't decompose below 650 °C. Most of the processes that grew the metal burn the ligands of Ru, Rh or Ir, and none confirms the model's growth from a chloride, or of a silicide or an aluminide. The model also missed our pass mark on published processes for Co, Cu, Ni, Pt, W and four nitrides, with no silicide or aluminide among them. They were listed beforehand, but the model was then changed after runs on closely related cycles, and a few weren't calculated. In rev-vdW-DF2 it grew the metal in 13 of 15 that did (7 if every adsorbate crowds every other, and 4 in RPBE), though two of those were only a Cu precursor's own decomposition. The count stayed at 13 until more of nitrogen's steps were added, which made it 14, but that came after these results had been seen, so the gain is no test. It grew the metal in just 2 of 12 more that had been set aside as poorer tests. It grew a conducting nitride in 2 of 10 that did, and only from 450 °C. Of 28 that gave an oxide, another nitride or nothing, it wrongly grew the conductor in 11 (4 with that crowding), and nothing in 14. With O₂ or O₃ as the only co-reactant, all 12 processes of Co, Cu, Ni and W really gave oxides, but it gave the metal in 7. It was off by a mean 122 K (23% of the absolute temperature; +89 K with its sign) in 11 lowest reported temperatures of growth, most of all on the nitrides, against 79 K for guessing their median. In 11 temperatures of decomposition, many only bounds and none on Cu or Ni, it was off by 264 K (51%; +264 K), or 135 K (26%; +84 K) with graphite, against 66 K. Those figures count as 650 °C the 2 that didn't grow below that, and the 7 that didn't decompose (1 with graphite)."], "members": [{"member": "RuAl(100)", "note": "With shared crowding, 698 K. Any metal from the precursor by itself grows at this compound face's rates, though it would soon cover the face, so such growth may be false. The precursor's carbon has no sink in the model's main runs, so any that stays shuts the face, and limits the growth by assumption. A lack of deposition by the precursor alone, or a window's upper end, is therefore no sign that it's stable. In the other limit, if its carbon can also become graphite with no barrier, which may be too easy, the precursor alone first goes on depositing at 400 °C in rev-vdW-DF2. Only bare C atoms and chains become graphite, so any other fragments can jam the face, and delay that by over 100 K.", "rev-vdW-DF2": 673.0, "r²SCAN+rVV10": 698.0, "optB88-vdW": 698.0, "RPBE": 823.0}, {"member": "RuAl(110)", "note": "With shared crowding, 448 K. The precursor's carbon has no sink in the model's main runs, so any that stays shuts the face, and limits the growth by assumption. A lack of deposition by the precursor alone, or a window's upper end, is therefore no sign that it's stable. In the other limit, if its carbon can also become graphite with no barrier, which may be too easy, the precursor alone first goes on depositing at 150 °C in rev-vdW-DF2. Only bare C atoms and chains become graphite, so any other fragments can jam the face, and delay that by over 100 K.", "rev-vdW-DF2": 423.0, "r²SCAN+rVV10": 423.0, "optB88-vdW": 423.0, "RPBE": 423.0}], "agreement": {"margin": 25.0, "all methods but RPBE": {"on_each_member's_sign": {"agree": 2, "disagree": 0}, "on_each_pair's_order": {"agree": 1, "disagree": 0}}, "all methods": {"on_each_member's_sign": {"agree": 2, "disagree": 0}, "on_each_pair's_order": {"agree": 1, "disagree": 0}}, "r²SCAN+rVV10 against rev-vdW-DF2": {"on_each_member's_sign": {"agree": 2, "disagree": 0}, "on_each_pair's_order": {"agree": 1, "disagree": 0}, "mean_difference": 12.5, "mean_absolute_difference_as_percent_of_the_mean_size": 2.3, "mean_absolute_difference_in_changes_between_members_as_percent_of_their_mean_size": 10.0}, "optB88-vdW against rev-vdW-DF2": {"on_each_member's_sign": {"agree": 2, "disagree": 0}, "on_each_pair's_order": {"agree": 1, "disagree": 0}, "mean_difference": 12.5, "mean_absolute_difference_as_percent_of_the_mean_size": 2.3, "mean_absolute_difference_in_changes_between_members_as_percent_of_their_mean_size": 10.0}, "RPBE against rev-vdW-DF2": {"on_each_member's_sign": {"agree": 2, "disagree": 0}, "on_each_pair's_order": {"agree": 1, "disagree": 0}, "mean_difference": 75.0, "mean_absolute_difference_as_percent_of_the_mean_size": 13.7, "mean_absolute_difference_in_changes_between_members_as_percent_of_their_mean_size": 60.0}}}, {"quantity": "the width of the film's window of self-limited growth up to 400 °C, in K (25 for each temperature in it)", "methods_and_checks": ["Our own mean-field simulations of thermal ALD on one face of the film, every 25 °C from 50 to 650 °C, with rate constants from plane-wave DFT: rev-vdW-DF2's structures and vibrations, and each functional's single points. Doses are 10 Pa of the precursor for 2 s and 100 Pa of each co-reactant for 10 s. optB88-vdW is close kin to rev-vdW-DF2, and RPBE has no dispersion, which can give a molecule a false barrier to landing. The model has only the film's own surface and buries free carbon only where a quantity says so, so it can miss the decomposition that ends a real window. It assumes that by-products never return, so that an uphill cycle can run, that a dose of Si or B limits itself, and that just one layer of a compound film can react in a cycle, and mixes freely. It also assumes that H and a co-reactant's own species don't crowd the precursor's, though in DFT's layers they do. Many windows rest on that, so a note gives rev-vdW-DF2's value with shared crowding where it differs. Each cycle has its own list of steps, whose choice can change a carbon-bearing precursor's growth hundreds of times, and decide whether there is any. A full layer can jam, since a step's products need their whole size in it, which can give a false lack of growth. Growth can be very sensitive to those sizes: making one residue 7% smaller cut one cycle's a hundredfold, and giving fragments that differ only in H their own sizes, in place of one, moved some onsets by over 200 K, in several functionals alike. Growth counts as the film's where it's near its composition, the precursor doesn't go on depositing with its residues, and no one foreign solid stays favoured, with over one atom a nm² of its foreign elements on the face, through all the doses (in unlimited growth, the precursor's) of the last cycle, or of most of the last ones where they swing. One usually is after some dose, so a real film may be impure. Growth doesn't count as self-limited where a longer dose of the precursor, or of a co-reactant with Al or Zn, was found to raise the deposit steeply, to several layers. All four functionals put every checked deposition from a halide, a carbonyl or RuO4 too far uphill, by about half of its enthalpy's mean size, so a lack of growth, or etching, may be false even where they agree. This model missed our pass mark against published processes (70% of each outcome right, and temperatures within 50 K, better than guessing their median and 75% in order). So did an earlier version, whose cases guided its changes. It ran at its own doses, on flat faces, and is fitted to no case, but wasn't built blind to any. Growth counted, self-limited or not, at any temperature that the paper tried, unless one foreign solid stayed favoured. The figures are rev-vdW-DF2's. Its new cases are too few for a pass. Of 6 processes that grew the metal, it grew it in 3, but all of those are just old cases with one more dose. In 6 that grew an oxide or a nitride, it grew no metal, but nothing else either. For 7 precursors, its temperatures of decomposition were a mean 219 K from the published ones (42% of the absolute temperature; +162 K with its sign), or 120 K (23%; +40 K) if their carbon can become graphite, against 85 K for guessing their median. Many of the published ones are only upper bounds, and one is disputed. On the old cases, which are no test of the changes, it grew the metal in 19 of the 24 that did (RPBE in 4, and rev-vdW-DF2 in 2 if every adsorbate crowds every other), and wrongly in 3 of the 11 that didn't. It was off by 78 K (16%; +58 K) in 18 lowest reported temperatures of growth, against 47 K for guessing, and by 267 K (50%; +255 K) in 8 of decomposition, or 126 K (24%; +37 K) with graphite, against 86 K. Temperatures outside 50 to 650 °C count as those ends, and without graphite 9 of the 15 precursors didn't decompose below 650 °C. Most of the processes that grew the metal burn the ligands of Ru, Rh or Ir, and none confirms the model's growth from a chloride, or of a silicide or an aluminide. The model also missed our pass mark on published processes for Co, Cu, Ni, Pt, W and four nitrides, with no silicide or aluminide among them. They were listed beforehand, but the model was then changed after runs on closely related cycles, and a few weren't calculated. In rev-vdW-DF2 it grew the metal in 13 of 15 that did (7 if every adsorbate crowds every other, and 4 in RPBE), though two of those were only a Cu precursor's own decomposition. The count stayed at 13 until more of nitrogen's steps were added, which made it 14, but that came after these results had been seen, so the gain is no test. It grew the metal in just 2 of 12 more that had been set aside as poorer tests. It grew a conducting nitride in 2 of 10 that did, and only from 450 °C. Of 28 that gave an oxide, another nitride or nothing, it wrongly grew the conductor in 11 (4 with that crowding), and nothing in 14. With O₂ or O₃ as the only co-reactant, all 12 processes of Co, Cu, Ni and W really gave oxides, but it gave the metal in 7. It was off by a mean 122 K (23% of the absolute temperature; +89 K with its sign) in 11 lowest reported temperatures of growth, most of all on the nitrides, against 79 K for guessing their median. In 11 temperatures of decomposition, many only bounds and none on Cu or Ni, it was off by 264 K (51%; +264 K), or 135 K (26%; +84 K) with graphite, against 66 K. Those figures count as 650 °C the 2 that didn't grow below that, and the 7 that didn't decompose (1 with graphite)."], "members": [{"member": "RuAl(100)", "note": "Any metal from the precursor by itself grows at this compound face's rates, though it would soon cover the face, so such growth may be false. The precursor's carbon has no sink in the model's main runs, so any that stays shuts the face, and limits the growth by assumption. A lack of deposition by the precursor alone, or a window's upper end, is therefore no sign that it's stable. In the other limit, if its carbon can also become graphite with no barrier, which may be too easy, the precursor alone first goes on depositing at 400 °C in rev-vdW-DF2. Only bare C atoms and chains become graphite, so any other fragments can jam the face, and delay that by over 100 K.", "rev-vdW-DF2": 0.0, "r²SCAN+rVV10": 0.0, "optB88-vdW": 0.0, "RPBE": 0.0}, {"member": "RuAl(110)", "note": "With shared crowding, 0 K. The precursor's own deposition leaves 0 K of rev-vdW-DF2's window if its carbon can also become graphite with no barrier. At 400 °C rev-vdW-DF2 favours solid C after Ru(tmm)(CO)3, by 1.08 eV an atom; and C after Al(CH3)3, by 2.20 eV an atom. The model keeps such atoms on top, for another dose to remove, so a real film may be less pure, or that solid. The precursor's carbon has no sink in the model's main runs, so any that stays shuts the face, and limits the growth by assumption. A lack of deposition by the precursor alone, or a window's upper end, is therefore no sign that it's stable. In the other limit, if its carbon can also become graphite with no barrier, which may be too easy, the precursor alone first goes on depositing at 150 °C in rev-vdW-DF2. Only bare C atoms and chains become graphite, so any other fragments can jam the face, and delay that by over 100 K. In rev-vdW-DF2 at 250 to 375 °C a dose converts or removes nearly all of the main solid in the one layer within reach, so with a deeper reach it might go on.", "rev-vdW-DF2": 25.0, "r²SCAN+rVV10": 50.0, "optB88-vdW": 50.0, "RPBE": 0.0}], "agreement": {"margin": 25.0, "all methods but RPBE": {"on_each_member's_sign": {"agree": 0, "disagree": 0, "too_close_to_tell": 2}, "on_each_pair's_order": {"agree": 0, "disagree": 0, "too_close_to_tell": 1}}, "all methods": {"on_each_member's_sign": {"agree": 0, "disagree": 0, "too_close_to_tell": 2}, "on_each_pair's_order": {"agree": 0, "disagree": 0, "too_close_to_tell": 1}}, "r²SCAN+rVV10 against rev-vdW-DF2": {"on_each_member's_sign": {"agree": 0, "disagree": 0, "too_close_to_tell": 2}, "on_each_pair's_order": {"agree": 0, "disagree": 0, "too_close_to_tell": 1}, "mean_difference": 12.5, "mean_absolute_difference_as_percent_of_the_mean_size": null, "mean_absolute_difference_in_changes_between_members_as_percent_of_their_mean_size": null}, "optB88-vdW against rev-vdW-DF2": {"on_each_member's_sign": {"agree": 0, "disagree": 0, "too_close_to_tell": 2}, "on_each_pair's_order": {"agree": 0, "disagree": 0, "too_close_to_tell": 1}, "mean_difference": 12.5, "mean_absolute_difference_as_percent_of_the_mean_size": null, "mean_absolute_difference_in_changes_between_members_as_percent_of_their_mean_size": null}, "RPBE against rev-vdW-DF2": {"on_each_member's_sign": {"agree": 0, "disagree": 0, "too_close_to_tell": 2}, "on_each_pair's_order": {"agree": 0, "disagree": 0, "too_close_to_tell": 1}, "mean_difference": -12.5, "mean_absolute_difference_as_percent_of_the_mean_size": null, "mean_absolute_difference_in_changes_between_members_as_percent_of_their_mean_size": null}}}]}